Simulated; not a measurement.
{"series": "Diffusion of Nb along the Σ11 (113)[1-10] symmetric tilt boundary of metals", "what_changes": "the host", "about": "These values are gathered from the members' own records, and the series may have further members that aren't given here. A pair of members is compared in the methods that have both. The methods disagree on it if two put it in opposite orders, each by more than any stated margin, and it's otherwise too close to tell if one is within that margin. Signs are counted likewise. A percentage is null where the mean size is within the margin. Agreement between methods doesn't show that they're right.", "quantities": [{"quantity": "activation energy in the easiest direction, in eV", "methods_and_checks": ["r²SCAN forms and saddles in the DFT code, from a learned potential's search, with the other methods as single points on those structures, scaled to their own lattices. They're at 0 K, with one defect in a small periodic cell. Each activation energy counts from the lowest state in its own cell, so a boundary that binds the mover can have a higher one than the crystal and still carry more. H, B, C, N and O were made to travel only as interstitials. This sort missed its lab check, of activation energies in metals. Differences between guests in one metal were off by 0.41 eV, or 148% of their measured size. Differences between metals' self-diffusion were off by 0.50 eV, or 54% of their measured size. Most guests' measurements are of the triple product, which includes segregation, and were compared with the route's top over the guest in the perfect crystal. The median of three of our higher-energy boundaries stood for a polycrystal. Each was taken in its easiest direction, though a real polycrystal needs the harder ones too."], "members": [{"member": "Cu (fcc)", "r²SCAN": 1.4, "PBEsol": 1.49, "RPBE": 1.21}, {"member": "Mo (bcc)", "r²SCAN": 3.3, "PBEsol": 3.27, "RPBE": 3.12}, {"member": "Rh (fcc)", "r²SCAN": 2.31, "PBEsol": 2.55, "RPBE": 2.14}, {"member": "Ir (fcc)", "r²SCAN": 2.76, "PBEsol": 3.03, "RPBE": 2.58}], "agreement": {"margin": 0.05, "all methods": {"on_each_member's_sign": {"agree": 4, "disagree": 0}, "on_each_pair's_order": {"agree": 6, "disagree": 0}}, "PBEsol against r²SCAN": {"on_each_member's_sign": {"agree": 4, "disagree": 0}, "on_each_pair's_order": {"agree": 6, "disagree": 0}, "mean_difference": 0.143, "mean_absolute_difference_as_percent_of_the_mean_size": 6.4, "mean_absolute_difference_in_changes_between_members_as_percent_of_their_mean_size": 17.1}, "RPBE against r²SCAN": {"on_each_member's_sign": {"agree": 4, "disagree": 0}, "on_each_pair's_order": {"agree": 6, "disagree": 0}, "mean_difference": -0.18, "mean_absolute_difference_as_percent_of_the_mean_size": 7.4, "mean_absolute_difference_in_changes_between_members_as_percent_of_their_mean_size": 1.0}}}, {"quantity": "segregation energy of the lowest state, in eV (negative where it's bound)", "methods_and_checks": ["r²SCAN forms and saddles in the DFT code, from a learned potential's search, with the other methods as single points on those structures, scaled to their own lattices. They're at 0 K, with one defect in a small periodic cell. Each activation energy counts from the lowest state in its own cell, so a boundary that binds the mover can have a higher one than the crystal and still carry more. H, B, C, N and O were made to travel only as interstitials. This sort missed its lab check, of activation energies in metals. Differences between guests in one metal were off by 0.41 eV, or 148% of their measured size. Differences between metals' self-diffusion were off by 0.50 eV, or 54% of their measured size. Most guests' measurements are of the triple product, which includes segregation, and were compared with the route's top over the guest in the perfect crystal. The median of three of our higher-energy boundaries stood for a polycrystal. Each was taken in its easiest direction, though a real polycrystal needs the harder ones too."], "members": [{"member": "Cu (fcc)", "r²SCAN": -0.31, "PBEsol": -0.31, "RPBE": -0.23}, {"member": "Mo (bcc)", "r²SCAN": -0.57, "PBEsol": -0.52, "RPBE": -0.5}, {"member": "Rh (fcc)", "r²SCAN": -0.05, "PBEsol": -0.06, "RPBE": -0.04}, {"member": "Ir (fcc)", "r²SCAN": -0.09, "PBEsol": -0.11, "RPBE": -0.09}], "agreement": {"margin": 0.05, "all methods": {"on_each_member's_sign": {"agree": 3, "disagree": 0, "too_close_to_tell": 1}, "on_each_pair's_order": {"agree": 5, "disagree": 0, "too_close_to_tell": 1}}, "PBEsol against r²SCAN": {"on_each_member's_sign": {"agree": 3, "disagree": 0, "too_close_to_tell": 1}, "on_each_pair's_order": {"agree": 5, "disagree": 0, "too_close_to_tell": 1}, "mean_difference": 0.005, "mean_absolute_difference_as_percent_of_the_mean_size": 7.8, "mean_absolute_difference_in_changes_between_members_as_percent_of_their_mean_size": 12.4}, "RPBE against r²SCAN": {"on_each_member's_sign": {"agree": 3, "disagree": 0, "too_close_to_tell": 1}, "on_each_pair's_order": {"agree": 5, "disagree": 0, "too_close_to_tell": 1}, "mean_difference": 0.04, "mean_absolute_difference_as_percent_of_the_mean_size": 15.7, "mean_absolute_difference_in_changes_between_members_as_percent_of_their_mean_size": 16.9}}}, {"quantity": "activation energy in the easiest direction less the perfect crystal's, in eV", "methods_and_checks": ["r²SCAN forms and saddles in the DFT code, from a learned potential's search, with the other methods as single points on those structures, scaled to their own lattices. They're at 0 K, with one defect in a small periodic cell. Each activation energy counts from the lowest state in its own cell, so a boundary that binds the mover can have a higher one than the crystal and still carry more. H, B, C, N and O were made to travel only as interstitials. This sort missed its lab check, of activation energies in metals. Differences between guests in one metal were off by 0.41 eV, or 148% of their measured size. Differences between metals' self-diffusion were off by 0.50 eV, or 54% of their measured size. Most guests' measurements are of the triple product, which includes segregation, and were compared with the route's top over the guest in the perfect crystal. The median of three of our higher-energy boundaries stood for a polycrystal. Each was taken in its easiest direction, though a real polycrystal needs the harder ones too."], "members": [{"member": "Cu (fcc)", "r²SCAN": -0.38, "PBEsol": -0.41, "RPBE": -0.38}, {"member": "Mo (bcc)", "r²SCAN": -1.14, "PBEsol": -0.99, "RPBE": -0.87}, {"member": "Rh (fcc)", "r²SCAN": -1.36, "PBEsol": -1.48, "RPBE": -1.29}, {"member": "Ir (fcc)", "r²SCAN": -1.6, "PBEsol": -1.7, "RPBE": -1.52}], "agreement": {"margin": 0.05, "all methods": {"on_each_member's_sign": {"agree": 4, "disagree": 0}, "on_each_pair's_order": {"agree": 6, "disagree": 0}}, "PBEsol against r²SCAN": {"on_each_member's_sign": {"agree": 4, "disagree": 0}, "on_each_pair's_order": {"agree": 6, "disagree": 0}, "mean_difference": -0.025, "mean_absolute_difference_as_percent_of_the_mean_size": 8.9, "mean_absolute_difference_in_changes_between_members_as_percent_of_their_mean_size": 22.7}, "RPBE against r²SCAN": {"on_each_member's_sign": {"agree": 4, "disagree": 0}, "on_each_pair's_order": {"agree": 6, "disagree": 0}, "mean_difference": 0.105, "mean_absolute_difference_as_percent_of_the_mean_size": 9.4, "mean_absolute_difference_in_changes_between_members_as_percent_of_their_mean_size": 21.1}}}, {"quantity": "activation energy of that mover's dilute flux in the easiest direction less the perfect crystal's, in eV (with the segregation energy counted)", "methods_and_checks": ["r²SCAN forms and saddles in the DFT code, from a learned potential's search, with the other methods as single points on those structures, scaled to their own lattices. They're at 0 K, with one defect in a small periodic cell. Each activation energy counts from the lowest state in its own cell, so a boundary that binds the mover can have a higher one than the crystal and still carry more. H, B, C, N and O were made to travel only as interstitials. This sort missed its lab check, of activation energies in metals. Differences between guests in one metal were off by 0.41 eV, or 148% of their measured size. Differences between metals' self-diffusion were off by 0.50 eV, or 54% of their measured size. Most guests' measurements are of the triple product, which includes segregation, and were compared with the route's top over the guest in the perfect crystal. The median of three of our higher-energy boundaries stood for a polycrystal. Each was taken in its easiest direction, though a real polycrystal needs the harder ones too."], "members": [{"member": "Cu (fcc)", "r²SCAN": -0.69, "PBEsol": -0.72, "RPBE": -0.61}, {"member": "Mo (bcc)", "r²SCAN": -1.71, "PBEsol": -1.51, "RPBE": -1.37}, {"member": "Rh (fcc)", "r²SCAN": -1.41, "PBEsol": -1.54, "RPBE": -1.32}, {"member": "Ir (fcc)", "r²SCAN": -1.69, "PBEsol": -1.81, "RPBE": -1.61}], "agreement": {"margin": 0.05, "all methods": {"on_each_member's_sign": {"agree": 4, "disagree": 0}, "on_each_pair's_order": {"agree": 4, "disagree": 0, "too_close_to_tell": 2}}, "PBEsol against r²SCAN": {"on_each_member's_sign": {"agree": 4, "disagree": 0}, "on_each_pair's_order": {"agree": 4, "disagree": 0, "too_close_to_tell": 2}, "mean_difference": -0.02, "mean_absolute_difference_as_percent_of_the_mean_size": 8.7, "mean_absolute_difference_in_changes_between_members_as_percent_of_their_mean_size": 32.3}, "RPBE against r²SCAN": {"on_each_member's_sign": {"agree": 4, "disagree": 0}, "on_each_pair's_order": {"agree": 4, "disagree": 0, "too_close_to_tell": 2}, "mean_difference": 0.147, "mean_absolute_difference_as_percent_of_the_mean_size": 10.7, "mean_absolute_difference_in_changes_between_members_as_percent_of_their_mean_size": 23.7}}}]}